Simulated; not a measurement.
{"formula": "FrSr2AtO6", "space_group": "R3", "property": "band gap", "method": {"name": "HSE06, without phonons or spin–orbit coupling, but for the values that name the coupling", "program": "dft", "known_error": "In our tests on 150 semiconductors to which it gave 1 to 4 eV, HSE06 missed the measured gap by 0.3 eV on average, and was up to about 1 eV too narrow in ionic ones."}, "notes": ["The change that spin–orbit coupling makes to the gap is from HSE06 made self-consistent with it.", "Coordinates of k are in the reciprocal axes of the conventional cell.", "The remaining notes are on the crystal's structure and ground state.", "Nearly all the compounds of At and Fr from which the hull is built are copies of like elements' compounds, so a missing competing phase is likelier than usual.", "Spin–orbit coupling, left out unless a result names it, is strong in At. In our r²SCAN tests it raised four astatides' formation energies by 0.2 eV per At atom, lowered KAtF₄'s by as much, and narrowed the astatides' gaps by up to 0.9 eV."], "values": {"band_gap_eV": 2.82, "gap_type": "indirect", "valence_top_at": "zone-boundary point k = (0, 0, 1.5)", "conduction_bottom_at": "Γ", "least_direct_gap_eV": 2.87, "least_direct_gap_at": "Γ", "band_gap_with_spin_orbit_eV": 2.82, "least_direct_gap_with_spin_orbit_eV": 2.91}, "structure": {"cell": {"a": 6.247, "c": 17.013}, "sites": [["Fr", "3a", 0, 0, 0], ["Sr", "3a", 0, 0, 0.216], ["Sr", "3a", 0, 0, 0.7417], ["At", "3a", 0, 0, 0.5431], ["O", "9b", 0.032, 0.287, 0.4803], ["O", "9b", 0.1322, 0.7452, 0.284]], "relaxed_in": "r²SCAN", "starting_structure": "a guess, made by putting other elements into another crystal's structure, with its cell estimated from like compounds, by learned potentials and a fit to DFT's volumes"}, "ground_state": {"method": "r²SCAN", "program": "dft", "energy_above_hull_meV_per_atom": 57, "band_gap_eV": 1.72, "band_gap_with_spin_orbit_eV": 1.74, "magnetic_order": "none"}, "run_times": {"this_property": ["HSE06 single point with band energies, 2 runs (10 atoms): 23 s (25 k-points, bands at 2 k-points) and 54 s (4×4×4 k-mesh, bands at 1 k-point) on 16 vCPUs (Intel Xeon).", "HSE06+SOC single point with band energies (10 atoms, 25 k-points, bands at 2 k-points): 3.2 min on 32 vCPUs (Intel Xeon).", "Together these used 2.1 vCPU-hours."]}}